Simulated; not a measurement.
{"title": "Diffusion of Pd through Ni₂Si, as an interstitial", "series": ["Guests in Ni₂Si, between the sites", "Pd in silicides, between the sites"], "method": "Plane-wave PAW DFT in our DFT code, in a neutral periodic cell of the ideal crystal, of fixed size, at 0 K, with no zero-point energy or spin–orbit coupling. The learned potential PET-OMat-S 1.0 proposed starting structures, and gives none of the values. r²SCAN relaxed them with quicker settings: a 2×2×2 k-mesh, a smearing of 0.2 eV, coarser grids, larger cores for a host's late metals, and plane waves that fade out around 390 eV. r²SCAN's energies are single points at those structures, on a 7×7×6 mesh (interpolated from a coarser one) with that cutoff at 510 eV and a search for lower electronic and magnetic states, and are extrapolated from a smearing of 0.1 eV to none. PBEsol, RPBE and optB86b-vdW gave single points on the coarse mesh, with spin only where r²SCAN has moments and with those structures stretched to each one's own lattice, and take r²SCAN's correction for the mesh.", "search": "The potential found 33 forms and tried 99 paths between them. r²SCAN then made 28 relaxations, screened the saddles that could matter by single points, and made 19 climbing-image elastic bands, from bent starts. No saddle's vibrations were calculated. The search lets the guest push out a host atom that stays near, but adds no other defect to the ideal crystal. This is diffusion through the perfect lattice, while in a real film grain boundaries are often much faster.", "definitions": "The migration barrier is the highest saddle of the lowest path found on which the guest can travel without end, over the defect's lowest form. The highest saddle over the guest's own element is the solution energy plus the barrier. The guest comes from face-centred cubic Pd. A relaxation volume is by how much the defect would swell the crystal at a fixed shape (which the bulk modulus also assumes), and directions are on the conventional cell's three axes.", "known_errors": "Interstitials' barriers in compounds haven't been checked against measurements. In tests, a final mesh 1.6 times as dense moved 9 barriers by 0.01 eV on average (0.4% of their size, and 0.03 eV at most), and 21 vacancies' formation energies by 0.03 eV on average (1.4% of their size, and 0.13 eV at most). Cells of twice the size moved 14 barriers by 0.09 eV on average (3.0% of their size, and 0.39 eV at most), and 12 vacancies' formation energies by 0.07 eV on average (2.3% of their size, and 0.29 eV at most). VASP in our DFT code's place moved 7 barriers by 0.01 eV on average (0.3% of their size, and 0.02 eV at most), and 4 vacancies' formation energies by 0.01 eV on average (0.3% of their size, and 0.02 eV at most). The search can miss a lower path or form. Of 53 routes that a test searched again, twice as hard and with other potentials, 4 ended with a saddle or a resting form over 0.1 eV lower, and 2 with one that much higher, by up to 23% of the barrier. ", "doubts": ["Some of these results are doubtful; see the notes after them."], "host": {"name": "Ni₂Si", "structure": "Co₂Si type", "space_group": "Pnma (62)", "r²SCAN lattice constants, Å": [4.93, 3.698, 7.01], "r²SCAN bulk modulus, GPa": 219, "supercell": "96 sites, at least 10.19 Å from their images", "formation energy, eV per atom": {"r²SCAN": -0.53, "PBEsol": -0.62, "RPBE": -0.51, "optB86b-vdW": -0.54}, "r²SCAN mean Bader charges, e": {"Ni": -0.28, "Si": 0.56}, "r²SCAN chemical potentials, in eV from the pure elements'": {"Ni-rich": {"Ni": 0.0, "Si": -1.58}, "Si-rich": {"Ni": -0.79, "Si": 0.0}}}, "values": {"migration barrier, eV": {"r²SCAN": 1.42, "PBEsol": 1.39, "RPBE": 1.24, "optB86b-vdW": 1.32}, "solution energy, eV": {"r²SCAN": 3.11, "PBEsol": 3.18, "RPBE": 2.68, "optB86b-vdW": 2.88}, "highest saddle over the guest's own element, eV": {"r²SCAN": 4.54, "PBEsol": 4.57, "RPBE": 3.92, "optB86b-vdW": 4.2}, "directions": "That barrier is for travel along [0 1 0] or any equivalent.", "migration barrier in all three dimensions, eV": {"r²SCAN": 1.58, "PBEsol": 1.46, "RPBE": 1.39, "optB86b-vdW": 1.38}, "agreement": "r²SCAN, PBEsol, RPBE and optB86b-vdW put the migration barrier from 1.24 to 1.42 eV, a spread of 13% of r²SCAN's value."}, "rates": {"about": "Each is log₁₀ of a rate in s⁻¹, as ν exp(−E/kT) with that functional's energy. ν is 2.4 THz, the frequency in a sine-shaped well of the limiting hop's r²SCAN height, length and mass. That leaves out the entropy and the number of equivalent hops, which can add two or more decades, and an error of 0.1 eV is 0.75 decades at 400 °C.", "one interstitial's passages over the highest saddle": {"100 °C": {"r²SCAN": -6.8, "PBEsol": -6.3, "RPBE": -4.4, "optB86b-vdW": -5.5}, "400 °C": {"r²SCAN": 1.7, "PBEsol": 2.0, "RPBE": 3.1, "optB86b-vdW": 2.5}, "800 °C": {"r²SCAN": 5.7, "PBEsol": 5.9, "RPBE": 6.5, "optB86b-vdW": 6.2}}}, "the lowest form, in r²SCAN": {"form": "The guest is on a site of Ni, 0.19 Å from its centre. Empty or shared site: Ni (3.3 Å from the guest). An atom of Ni (2.7 Å from the guest) lies off the sites, 2.06 Å from an atom of Si. An atom of Ni (3.9 Å from the guest) lies off the sites, 2.05 Å from an atom of Si.", "guest's nearest atoms' distances, Å": {"Si": [2.41, 2.45, 2.56, 2.62, 2.63], "Ni": [2.64, 2.64, 2.66, 2.68, 2.68, 2.71, 2.74, 2.75, 2.76]}, "guest's Bader charge, e": -0.44, "guest's Bader volume, Å³": 14.5, "guest's moment, μB": 0.0, "relaxation volume, Å³": 22.8, "atoms around the guest (x y z from it, Å)": "Si 1.43 1.89 -0.42; Si 1.43 -1.91 -0.59; Si -1.32 0.17 -2.19; Si -1.27 1.82 1.39; Si -1.25 -1.88 1.34; Ni -1.60 1.92 -0.86; Ni -1.61 -1.88 -0.93; Ni -2.54 -0.02 0.79; Ni -0.67 -0.05 2.59; Ni 2.52 -0.03 0.91; Ni 0.46 -0.81 -2.54; Ni 2.24 0.12 -1.56; Ni 1.02 -1.87 1.75; Ni 1.01 1.80 1.83; Ni 0.43 1.77 -2.60; Si 1.54 -0.03 3.08"}, "the highest saddle, in r²SCAN": {"on a hop in which": "an atom of Ni moves 2.34 Å, the guest moves 2.13 Å, an atom of Ni moves 1.62 Å, an atom of Ni moves 1.17 Å and an atom of Ni moves 1.09 Å", "guest's nearest atoms' distances, Å": {"Si": [2.17, 2.25, 2.49], "Ni": [2.24, 2.31, 2.53, 2.59, 2.68, 2.7]}, "guest's Bader charge, e": -1.02, "guest's Bader volume, Å³": 15.4, "guest's moment, μB": 0.0, "relaxation volume, Å³": 26.4, "atoms around the guest (x y z from it, Å)": "Si -1.98 -0.82 0.29; Ni -0.19 2.23 -0.10; Si 1.23 -0.73 -1.74; Ni 1.76 -0.71 1.32; Si 0.78 1.28 1.99; Ni -1.35 -0.71 -2.02; Ni -0.25 -2.56 -0.25; Ni -0.63 -0.63 2.53; Ni 2.25 1.24 -0.84; Ni -2.20 1.20 1.49; Ni 0.40 1.23 -2.64; Ni -2.62 1.22 -0.94; Si 0.65 -2.51 1.97; Ni 2.23 -2.55 -0.84"}, "path": {"about": "Energies here are r²SCAN's with the quicker settings, over form A, which is the lowest with the final ones. These hops can be repeated without end, and each round advances the guest by 3.7 Å along [0 1 0] on average.", "forms": {"A": {"energy, eV": 0.0, "form": "The guest is on a site of Ni, 0.19 Å from its centre. Empty or shared site: Ni (3.3 Å from the guest). An atom of Ni (2.7 Å from the guest) lies off the sites, 2.06 Å from an atom of Si. An atom of Ni (3.9 Å from the guest) lies off the sites, 2.05 Å from an atom of Si."}, "B": {"energy, eV": 0.12, "form": "The guest is on a site of Ni, 0.06 Å from its centre. Empty or shared sites: Ni (2.5 Å from the guest), Ni (2.6 Å from the guest). An atom of Ni (2.6 Å from the guest) lies off the sites, 2.13 Å from an atom of Si. An atom of Ni (2.7 Å from the guest) lies off the sites, 2.18 Å from an atom of Si. An atom of Ni (2.9 Å from the guest) lies off the sites, 2.1 Å from an atom of Si."}, "C": {"energy, eV": 0.23, "form": "The guest is on a site of Ni, 0.07 Å from its centre. Empty or shared sites: Ni (3.4 Å from the guest), Ni (5.7 Å from the guest). An atom of Ni (2.6 Å from the guest) lies off the sites, 2.09 Å from an atom of Si. An atom of Ni (4.4 Å from the guest) lies off the sites, 2.13 Å from an atom of Ni. An atom of Ni (6.0 Å from the guest) lies off the sites, 2.14 Å from an atom of Si."}, "D": {"energy, eV": 0.1, "form": "The guest is on a site of Ni, 0.12 Å from its centre. Empty or shared site: Ni (3.7 Å from the guest). An atom of Ni (2.6 Å from the guest) lies off the sites, 2.06 Å from an atom of Si. An atom of Ni (4.7 Å from the guest) lies off the sites, 2.05 Å from an atom of Si."}, "E": {"energy, eV": 0.97, "form": "The guest lies off the sites, 0.7 Å from the nearest. Empty or shared site: Ni (3.2 Å from the guest). An atom of Ni (2.3 Å from the guest) lies off the sites, 2.12 Å from an atom of Ni. An atom of Ni (4.4 Å from the guest) lies off the sites, 2.05 Å from an atom of Si."}}, "hops": [{"from": "A", "to": "B", "in which": "an atom of Ni moves 1.12 Å and an atom of Ni moves 1.09 Å", "top, eV": 0.31}, {"from": "B", "to": "A", "in which": "an atom of Ni moves 1.12 Å and an atom of Ni moves 1.09 Å", "top, eV": 0.31}, {"from": "A", "to": "C", "in which": "an atom of Ni moves 1.71 Å and an atom of Ni moves 1.34 Å", "top, eV": 0.6}, {"from": "C", "to": "D", "in which": "an atom of Ni moves 1.92 Å, an atom of Ni moves 1.35 Å and an atom of Ni moves 1.16 Å", "top, eV": 0.59}, {"from": "D", "to": "E", "in which": "an atom of Ni moves 2.34 Å, the guest moves 2.13 Å, an atom of Ni moves 1.62 Å, an atom of Ni moves 1.17 Å and an atom of Ni moves 1.09 Å", "top, eV": 1.43}, {"from": "E", "to": "D", "in which": "an atom of Ni moves 2.34 Å, the guest moves 2.13 Å, an atom of Ni moves 1.62 Å, an atom of Ni moves 1.17 Å and an atom of Ni moves 1.09 Å", "top, eV": 1.43}, {"from": "D", "to": "C", "in which": "an atom of Ni moves 1.92 Å, an atom of Ni moves 1.35 Å and an atom of Ni moves 1.16 Å", "top, eV": 0.59}, {"from": "C", "to": "A", "in which": "an atom of Ni moves 1.71 Å and an atom of Ni moves 1.34 Å", "top, eV": 0.6}]}, "notes_on_the_results": {"doubts": ["With the highest saddle the whole cell distorts (its far half by 0.10 Å), so that energy may depend much on the cell's size."]}, "run_times": ["r²SCAN relaxation of the perfect supercell, in our DFT code (96 atoms): 31 s on 16 vCPUs (AMD EPYC).", "r²SCAN single points at the full cutoff, on the fine mesh with a search for lower electronic states, and on the coarse mesh, in our DFT code, 5 runs (96 to 97 atoms): 29 to 38 s each on one H100.", "single points in PBEsol, RPBE, optB86b-vdW, in our DFT code, 2 runs (96 to 97 atoms): 16 to 25 s each on one H100.", "relaxations of a reference crystal or molecule in each functional, in our DFT code, 8 runs (1 to 12 atoms): 6 to 52 s each on 8 vCPUs (AMD EPYC, Intel Xeon).", "a search for forms and paths with the learned potential PET-OMat-S 1.0, which only proposes structures (97 atoms): 2,085 s on 8 vCPUs (AMD EPYC).", "a stretch of the search for the lowest path, which is many r²SCAN relaxations and elastic bands, in our DFT code (97 atoms): 367 s on one H100."]}